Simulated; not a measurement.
{"formula": "La4C7", "space_group": "P2_1/c", "property": "orbital make-up of the electronic states", "method": {"name": "r²SCAN, with Löwdin's projections of the states", "program": "our DFT code", "known_error": "In our tests on 61 crystals, our DFT code and VASP agreed within 0.05 eV on a centre and 1 point on a share nine times in ten, but another choice of orbitals often changes a share by 10 to 60% of itself, and typically moves a centre by 0.1 eV, or by 0.3 for an early metal's d and 0.7 for a metal's p."}, "notes": ["Our DFT code projects the states on free atoms' orbitals, made orthogonal by Löwdin's method, and our own script averages over energy, so counts and shares are approximate.", "A shell's centre is the mean energy of the middle 80% of its filled states, over all its element's atoms, and its marks are the means around their 10% and 90% points. Its count includes its share of the bonds, so a formally empty shell has one too.", "Energies are from the valence-band top, and states are counted down to −12 eV, or −17 for La 5d and C 2p. A shell may have gaps between its marks, so its centre is a mean and needn't be a level. Weight in a distant band can pull a mark far out, and the centre too.", "The shares of the highest filled and the lowest empty state are means over any states that are degenerate with them. Those within 0.3 eV can differ, since a flatter band nearby can outweigh that state.", "The rest of the states lies in shells that aren't named, such as most elements' outer s, or in no orbital, as between the atoms. Most metals' empty p shells aren't projected on, so their neighbours' counts and shares take in part of that weight.", "The d shell of La is wide enough to take in part of the neighbours' states, so its weight in the filled states can be too high.", "The f shell of La is empty in the free atom, so its count is mixed in from other states, and its weight in the filled states depends much on the projection.", "r²SCAN puts the empty f levels of La too low, so their share of the lowest empty states can be too high."], "values": {"filled_shells": {"La 5d": {"electrons_per_atom": 1.7, "centre_eV": -2.58, "lower_mark_eV": -8.7, "upper_mark_eV": -0.3}, "La 4f": {"electrons_per_atom": 0.2, "centre_eV": -1.5, "lower_mark_eV": -4.8, "upper_mark_eV": -0.2}, "C 2p": {"electrons_per_atom": 3.2, "centre_eV": -3.76, "lower_mark_eV": -11.5, "upper_mark_eV": -0.4}}, "shares_within_0.3_eV_of_the_valence_band_top_percent": {"C 2p": 64, "La 5d": 24, "La 4f": 6, "the rest": 6}, "shares_within_0.3_eV_of_the_conduction_band_bottom_percent": {"La 5d": 76, "C 2p": 15, "La 4f": 5, "the rest": 4}, "shares_of_the_highest_filled_state_percent": {"C 2p": 70, "La 5d": 15, "La 4f": 8, "the rest": 7}, "shares_of_the_lowest_empty_state_percent": {"La 5d": 83, "C 2p": 11, "La 4f": 2, "the rest": 4}}, "structure": {"cell": {"a": 4.005, "b": 14.242, "c": 6.969, "beta": 102.68}, "sites": [["La", "4e", 0.0383, 0.1712, 0.1588], ["La", "4e", 0.3659, 0.0581, 0.7379], ["C", "2a", 0, 0, 0], ["C", "4e", 0.2564, 0.6065, 0.0459], ["C", "4e", 0.3854, 0.6922, 0.0531], ["C", "4e", 0.4745, 0.2232, 0.92]], "relaxed_in": "r²SCAN", "starting_structure": "a guess, made by putting other elements into another crystal's structure, and relaxing or resizing it with learned potentials"}, "ground_state": {"method": "r²SCAN", "program": "our DFT code", "energy_above_hull_meV_per_atom": 12, "magnetic_order": "none"}, "notes_on_the_results": {"notes": ["The remaining notes are on the crystal's structure and ground state.", "The crystal lies 12 meV per atom above another structure of this formula, one built by analogy with a form of Y₄C₇, in space group P2_1/c too but with its atoms arranged differently.", "At its size, the gap in r²SCAN is typically 20 to 40% too narrow, by our tests, and can be under half the real one."]}, "run_times": {"this_property": ["Our DFT code, r²SCAN single point with density of states (22 atoms, 120 k-points, 448-point k-mesh for the density of states): 89 s on 16 vCPUs (Intel Xeon)."]}}